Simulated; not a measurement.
{"formula": "LaScGa", "space_group": "Pnma", "property": "altermagnetism and spin splitting", "method": {"name": "r²SCAN", "program": "dft", "known_error": "Its classing of a given order agreed with a second analysis for all 137 antiferromagnets in our tests, so it is as sure as the calculated order and structure."}, "notes": ["In the calculated order, spins are opposed in all of the La–Sc pairs at 3.46 Å and in all of the Sc–Sc pairs at 3.48 Å. The real crystal's pattern can be another."], "caution": "The crystal's structure or ground state is in some doubt; see the notes after the results.", "values": {"is_altermagnet": false, "largest_spin_moment_within_a_sphere_μB": 0.1}, "structure": {"cell": {"a": 8.091, "b": 4.644, "c": 8.345}, "sites": [["La", "4c", 0.0196, 0.25, 0.1655], ["Sc", "4c", 0.1426, 0.25, 0.5705], ["Ga", "4c", 0.2948, 0.25, 0.8849]], "relaxed_in": "r²SCAN", "starting_structure": "a guess, made by putting other elements into another crystal's structure, and relaxing or resizing it with learned potentials"}, "ground_state": {"method": "r²SCAN", "program": "dft", "energy_above_hull_meV_per_atom": 0, "magnetic_order": "antiferromagnetic"}, "notes_on_the_results": {"notes": ["It isn't an altermagnet, since an inversion takes one spin's atoms to the other's, which makes the two spins' bands the same at every k-point. None of the orders that were searched is one.", "The remaining notes are on the crystal's structure and ground state.", "DFT often gives a metal weak moments that the real one lacks, so this one's may not be real."]}}